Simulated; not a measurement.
{"title": "Diffusion of Na through Ta₄N₅, as an interstitial", "series": ["Guests in Ta₄N₅, between the sites", "Na in conducting nitrides, between the sites"], "method": "Plane-wave PAW DFT in our DFT code, in a neutral periodic cell of the ideal crystal, of fixed size, at 0 K, with no zero-point energy or spin–orbit coupling. The learned potentials PET-MAD-S 1.6 and PET-OMat-S 1.0 proposed starting structures, and give none of the values. r²SCAN relaxed them with quicker settings: a 2×2×2 k-mesh, a smearing of 0.2 eV, coarser grids, larger cores for a host's late metals, and plane waves that fade out around 390 eV. r²SCAN's energies are single points at those structures, on a 5×5×5 mesh (interpolated from a coarser one) with that cutoff at 510 eV and a search for lower electronic and magnetic states, and are extrapolated from a smearing of 0.1 eV to none. PBEsol, RPBE and optB86b-vdW gave single points on the coarse mesh, with spin only where r²SCAN has moments and with those structures stretched to each one's own lattice, and take r²SCAN's correction for the mesh. Tantalum has 13 valence electrons.", "search": "As the barrier was high, each potential first led a narrow search of its own. Since a low form had been set aside, a wider search let a displaced atom go about 6.2 Å from the guest, in place of 4.7. That one isn't kept. In the one that is, the potential found 25 forms and tried 83 paths between them. Over all the searches, r²SCAN made 55 relaxations, screened the saddles that could matter by single points, and made 26 climbing-image elastic bands, from bent starts. No saddle's vibrations were calculated. The search lets the guest push out a host atom that stays near, but adds no other defect to the ideal crystal. This is diffusion through the perfect lattice, while in a real film grain boundaries are often much faster.", "definitions": "The migration barrier is the highest saddle of the lowest path found on which the guest can travel without end, over the defect's lowest form. The highest saddle over the guest's own element is the solution energy plus the barrier. The guest comes from body-centred cubic Na. A relaxation volume is by how much the defect would swell the crystal at a fixed shape (which the bulk modulus also assumes), and directions are on the conventional cell's three axes.", "known_errors": "Interstitials' barriers in compounds haven't been checked against measurements. In tests, a final mesh 1.6 times as dense moved 9 barriers by 0.01 eV on average (0.4% of their size, and 0.03 eV at most), and 21 vacancies' formation energies by 0.03 eV on average (1.4% of their size, and 0.13 eV at most). Cells of twice the size moved 14 barriers by 0.09 eV on average (3.0% of their size, and 0.39 eV at most), and 12 vacancies' formation energies by 0.07 eV on average (2.3% of their size, and 0.29 eV at most). VASP in our DFT code's place moved 7 barriers by 0.01 eV on average (0.3% of their size, and 0.02 eV at most), and 4 vacancies' formation energies by 0.01 eV on average (0.3% of their size, and 0.02 eV at most). The search can miss a lower path or form. Of 53 routes that a test searched again, twice as hard and with other potentials, 4 ended with a saddle or a resting form over 0.1 eV lower, and 2 with one that much higher, by up to 23% of the barrier. ", "host": {"name": "Ta₄N₅", "structure": "rock salt with ordered vacancies on a fifth of the metal sites", "space_group": "I4/m (87)", "r²SCAN lattice constants, Å": [6.864, 6.864, 4.267], "r²SCAN bulk modulus, GPa": 311, "supercell": "135 sites, at least 12.6 Å from their images", "formation energy, eV per atom": {"r²SCAN": -1.26, "PBEsol": -1.26, "RPBE": -0.89, "optB86b-vdW": -1.26}, "r²SCAN mean Bader charges, e": {"Ta": 2.19, "N": -1.75}, "r²SCAN chemical potentials, in eV from the pure elements'": {"Ta-rich": {"Ta": 0.0, "N": -2.27}, "N-rich (where Ta vacancies cost nothing)": {"Ta": -1.96, "N": -0.7}}}, "values": {"migration barrier, eV": {"r²SCAN": 5.35, "PBEsol": 5.94, "RPBE": 5.22, "optB86b-vdW": 5.64}, "solution energy, eV": {"r²SCAN": 0.44, "PBEsol": 0.51, "RPBE": 0.94, "optB86b-vdW": 0.4}, "highest saddle over the guest's own element, eV": {"r²SCAN": 5.79, "PBEsol": 6.45, "RPBE": 6.16, "optB86b-vdW": 6.04}, "directions": "That barrier is for travel along [0 0 1] or any equivalent.", "migration barrier in all three dimensions (an upper bound), eV": {"r²SCAN": 5.63, "PBEsol": 5.94, "RPBE": 5.33, "optB86b-vdW": 5.74}, "agreement": "r²SCAN, PBEsol, RPBE and optB86b-vdW put the migration barrier from 5.22 to 5.94 eV, a spread of 13% of r²SCAN's value."}, "rates": {"about": "Each is log₁₀ of a rate in s⁻¹, as ν exp(−E/kT) with that functional's energy. ν is 4 THz, the frequency in a sine-shaped well of the limiting hop's r²SCAN height, length and mass. That leaves out the entropy and the number of equivalent hops, which can add two or more decades, and an error of 0.1 eV is 0.75 decades at 400 °C.", "one interstitial's passages over the highest saddle": {"100 °C": {"r²SCAN": -59.7, "PBEsol": -67.7, "RPBE": -57.9, "optB86b-vdW": -63.6}, "400 °C": {"r²SCAN": -27.5, "PBEsol": -31.9, "RPBE": -26.5, "optB86b-vdW": -29.6}, "800 °C": {"r²SCAN": -12.5, "PBEsol": -15.3, "RPBE": -11.9, "optB86b-vdW": -13.9}}}, "the lowest form, in r²SCAN": {"form": "The guest lies off the sites, 2.13 Å from the nearest.", "guest's nearest atoms' distances, Å": {"N": [2.21, 2.21, 2.23, 2.23, 2.23, 2.23]}, "guest's Bader charge, e": 0.82, "guest's Bader volume, Å³": 5.7, "guest's moment, μB": 0.0, "relaxation volume, Å³": 5.4, "atoms around the guest (x y z from it, Å)": "N 0.00 0.00 2.21; N 0.00 0.00 -2.21; N 2.14 -0.65 0.00; N 0.65 2.14 0.00; N -0.65 -2.14 0.00; N -2.14 0.65 0.00; Ta -1.96 0.74 2.21; Ta -0.74 -1.96 -2.21; Ta 0.74 1.96 -2.21; Ta 1.96 -0.74 2.21; Ta 1.96 -0.74 -2.21; Ta 0.74 1.96 2.21; Ta -0.74 -1.96 2.21; Ta -1.96 0.74 -2.21; Ta 2.76 1.52 0.00; Ta 1.52 -2.76 0.00; Ta -1.52 2.76 0.01; Ta -2.76 -1.52 0.00"}, "the highest saddle, in r²SCAN": {"on a hop in which": "an atom of Ta moves 2.92 Å", "that atom's nearest atoms' distances, Å": {"N": [1.88, 1.96, 2.05, 2.16]}, "guest's nearest atoms' distances, Å": {"N": [2.08, 2.21, 2.23, 2.25, 2.25, 2.3]}, "guest's Bader charge, e": 0.82, "guest's Bader volume, Å³": 5.8, "guest's moment, μB": 0.0, "relaxation volume, Å³": 16.8, "atoms around the guest (x y z from it, Å)": "N 0.29 -0.31 -2.03; N 0.03 -0.03 2.21; N 0.70 2.12 0.08; N -2.15 0.65 0.10; N -0.61 -2.17 0.05; N 2.21 -0.66 0.08; Ta 0.77 1.93 2.17; Ta -1.94 0.74 2.21; Ta -0.72 -1.97 2.24; Ta -2.70 -1.46 -0.04; Ta -0.83 -2.12 -2.14; Ta 2.01 -0.77 2.26; Ta -1.50 2.74 -0.05; Ta 1.07 2.23 -1.97; Ta 2.20 -0.91 -2.11; Ta 1.58 -2.79 0.01; Ta 2.83 1.50 0.06; Ta -0.67 0.71 -3.28"}, "path": {"about": "Energies here are r²SCAN's with the quicker settings, over form A, which is the lowest with the final ones. These hops can be repeated without end, and each round advances the guest by 4.27 Å along [0 0 1] on average.", "forms": {"A": {"energy, eV": 0.0, "form": "The guest lies off the sites, 2.13 Å from the nearest."}, "B": {"energy, eV": 1.33, "form": "The guest lies off the sites, 2.06 Å from the nearest. Empty or shared site: Ta (2.9 Å from the guest). An atom of Ta (4.3 Å from the guest) lies off the sites, 2.09 Å from an atom of N."}, "C": {"energy, eV": 1.12, "form": "The guest is on a site of Ta, 0.07 Å from its centre. An atom of Ta (3.1 Å from the guest) lies off the sites, 2.17 Å from an atom of N."}, "D": {"energy, eV": 1.85, "form": "The guest is on a site of Ta, 0.08 Å from its centre. Empty or shared site: Ta (2.9 Å from the guest). An atom of Ta (3.0 Å from the guest) lies off the sites, 2.06 Å from an atom of N. An atom of Ta (3.0 Å from the guest) lies off the sites, 2.06 Å from an atom of N."}}, "hops": [{"from": "A", "to": "B", "in which": "an atom of Ta moves 2.92 Å", "top, eV": 5.12}, {"from": "B", "to": "C", "in which": "the guest moves 2.87 Å", "top, eV": 3.3}, {"from": "C", "to": "D", "in which": "an atom of Ta moves 2.86 Å", "top, eV": 5.09}, {"from": "D", "to": "C", "in which": "an atom of Ta moves 2.86 Å", "top, eV": 5.09}, {"from": "C", "to": "B", "in which": "the guest moves 2.87 Å", "top, eV": 3.3}, {"from": "B", "to": "A", "in which": "an atom of Ta moves 2.92 Å", "top, eV": 5.12}]}, "run_times": ["r²SCAN relaxation of the perfect supercell, in our DFT code (135 atoms): 188 s on 16 vCPUs (AMD EPYC).", "r²SCAN single points at the full cutoff, on the fine mesh with a search for lower electronic states, and on the coarse mesh, in our DFT code (135 atoms): 647 s on 16 vCPUs (AMD EPYC).", "single points in PBEsol, RPBE, optB86b-vdW, in our DFT code (135 atoms): 196 s on 8 vCPUs (AMD EPYC).", "relaxations of a reference crystal or molecule in each functional, in our DFT code, 8 runs (1 to 9 atoms): 5 to 170 s each on 8 vCPUs (AMD EPYC).", "a search for forms and paths with the learned potential PET-MAD-S 1.6, which only proposes structures, 2 runs (136 atoms): 3,115 to 3,278 s each on 8 vCPUs (AMD EPYC).", "a stretch of the search for the lowest path, which is many r²SCAN relaxations and elastic bands, in our DFT code, 9 runs (136 atoms): 1,506 to 3,136 s each on 16 vCPUs (AMD EPYC, Intel Xeon).", "a search for forms and paths with the learned potential PET-OMat-S 1.0, which only proposes structures (136 atoms): 1,120 s on 8 vCPUs (AMD EPYC).", "a stretch of the search for the lowest path, which is many r²SCAN relaxations and elastic bands, in our DFT code (136 atoms): 88 s on one H100.", "r²SCAN single points at the full cutoff, on the fine mesh with a search for lower electronic states, and on the coarse mesh, in our DFT code, 4 runs (136 atoms): 43 to 84 s each on one H100.", "single points in PBEsol, RPBE, optB86b-vdW, in our DFT code (136 atoms): 35 s on one H100."]}